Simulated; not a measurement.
{"material": "amorphous Si₁₅As₁₄Te₇₁", "family": "chalcogenide glasses", "design": {"Ge": 0, "As": 14, "Sb": 0, "Si": 15, "Ga": 0, "chalcogens": {"Te": 100}}, "nominal_atomic_percent": {"Si": 15, "As": 14, "Te": 71.0}, "method": "One small cell of this glass, which a learned potential quenched from the melt. r²SCAN-D3 in the DFT code relaxed the atoms without spin, in a cell whose volume the potential had set, and HSE06 was run on the result. A gap lies between a cell's highest filled and lowest empty levels at Γ. The gap without tail states leaves about four orbitals per hundred atoms out of each band. The formation energy is from the elements' crystals, with no correction. The quench is many orders of magnitude faster than any real melt's, and the glass has no hydrogen or pores, so a deposited film may be denser or lighter. This composition may crystallise or unmix when it is really melted. In tests r²SCAN-D3 lowered the potential's resting cells by 20 to 75 meV/atom, so the potential's structures are approximate.", "check_against_measurements": "None of these values has been checked against measurements.", "atoms_in_the_cell": {"As": 10, "Si": 12, "Te": 55}, "shows_crystalline_order": false, "formation_energy_ev_per_atom": 0.057, "r2scan_gap_ev": 0.786, "r2scan_gap_without_tail_states_ev": 1.116, "hse06_gap_ev": 1.148, "hse06_gap_without_tail_states_ev": 1.498, "relaxation": {"converged": true, "steps": 11, "energy_change_ev": -2.317, "largest_force_left_ev_per_angstrom": 0.051}, "structure_from_the_learned_potential": {"cubic_cell_side_angstrom": 13.92, "positions_angstrom": {"As": [[9.468, 6.984, 6.748], [0.678, 7.758, 7.858], [12.81, 5.273, 5.382], [11.665, 3.138, 6.018], [6.799, 4.974, 12.077], [3.96, 9.269, 8.091], [6.333, 9.108, 2.348], [11.829, 5.858, 2.094], [6.954, 5.72, 0.521], [8.852, 3.563, 12.231]], "Si": [[7.636, 1.499, 12.223], [11.449, 7.222, 5.443], [13.344, 0.852, 3.428], [3.162, 5.083, 7.042], [13.296, 13.089, 10.106], [7.316, 1.818, 8.421], [13.144, 13.337, 6.819], [8.381, 0.36, 0.201], [5.25, 12.196, 0.534], [13.505, 5.66, 7.621], [7.551, 12.129, 0.375], [9.321, 3.606, 6.377]], "Te": [[7.343, 1.655, 2.095], [8.414, 5.423, 4.909], [5.17, 2.008, 12.553], [4.853, 5.504, 8.908], [11.859, 0.622, 8.624], [8.583, 3.973, 8.798], [0.6, 13.266, 0.018], [0.818, 0.891, 5.534], [1.135, 8.606, 2.656], [4.762, 1.911, 8.501], [11.298, 2.333, 3.539], [8.048, 0.094, 10.166], [5.147, 11.254, 9.313], [2.989, 11.481, 3.648], [0.572, 5.985, 1.975], [4.952, 9.773, 4.523], [11.197, 6.337, 13.501], [11.735, 5.896, 9.438], [13.547, 4.607, 12.905], [4.783, 4.381, 1.291], [4.747, 13.471, 2.664], [8.763, 9.441, 6.081], [4.349, 0.08, 6.45], [1.267, 3.85, 8.177], [8.862, 3.904, 1.026], [13.445, 9.804, 0.741], [8.248, 10.982, 2.478], [3.439, 8.111, 10.443], [2.353, 4.006, 12.159], [9.106, 10.547, 8.62], [8.772, 8.481, 13.24], [2.2, 10.319, 11.659], [6.422, 12.228, 7.071], [0.242, 8.459, 12.371], [4.617, 9.75, 0.432], [11.795, 11.762, 11.639], [2.297, 7.158, 5.867], [8.076, 11.025, 12.113], [12.729, 12.343, 3.019], [0.631, 11.827, 8.299], [11.318, 12.336, 5.387], [3.498, 6.257, 13.25], [7.847, 7.155, 11.0], [11.364, 9.585, 9.951], [12.374, 3.482, 10.676], [4.43, 6.009, 3.551], [4.349, 13.245, 12.361], [10.804, 0.318, 0.007], [0.843, 0.691, 11.491], [8.149, 1.386, 6.066], [0.942, 1.616, 1.567], [12.876, 9.078, 6.387], [5.99, 7.676, 7.553], [4.278, 3.774, 5.194], [10.894, 8.069, 3.133]]}}, "structure_relaxed_by_dft": {"cubic_cell_side_angstrom": 13.92, "positions_angstrom": {"As": [[9.619, 6.967, 6.767], [0.758, 7.539, 8.002], [12.867, 5.121, 5.493], [11.495, 3.154, 6.144], [6.811, 5.055, 12.128], [4.235, 9.342, 7.932], [6.131, 9.067, 2.096], [11.84, 5.756, 2.389], [7.047, 5.676, 0.581], [8.81, 3.522, 12.079]], "Si": [[7.552, 1.485, 12.163], [11.636, 7.165, 5.538], [13.084, 0.901, 3.384], [3.122, 4.92, 7.116], [13.205, 13.224, 10.159], [7.145, 1.722, 8.352], [13.211, 13.553, 6.888], [8.346, 0.424, 0.218], [5.188, 12.411, 0.463], [13.523, 5.491, 7.764], [7.505, 12.178, 0.313], [9.151, 3.593, 6.401]], "Te": [[7.15, 1.629, 2.096], [8.398, 5.503, 4.93], [5.102, 2.118, 12.264], [4.66, 5.631, 9.048], [11.689, 0.641, 8.636], [8.173, 4.014, 8.736], [0.598, 13.243, 0.211], [0.675, 1.108, 5.387], [1.154, 8.597, 2.486], [4.586, 1.519, 8.476], [11.02, 2.341, 3.671], [8.095, 0.122, 10.092], [5.73, 11.249, 8.932], [2.909, 11.488, 3.673], [0.55, 5.965, 1.952], [4.693, 9.489, 4.274], [10.893, 5.945, 13.844], [11.638, 5.532, 9.429], [13.727, 4.95, 12.88], [4.946, 4.193, 1.248], [4.641, 13.519, 2.681], [8.997, 9.465, 6.258], [4.059, 13.794, 6.234], [1.28, 3.667, 8.338], [9.035, 3.748, 0.816], [13.48, 9.633, 0.489], [8.157, 10.815, 2.307], [3.701, 8.434, 10.364], [2.383, 4.741, 11.657], [9.11, 10.168, 8.961], [8.859, 8.609, 13.3], [2.359, 10.727, 11.407], [6.324, 12.271, 6.463], [0.762, 8.546, 12.211], [4.485, 9.998, 0.29], [11.833, 11.775, 11.707], [2.264, 6.94, 5.908], [7.786, 10.884, 12.077], [12.565, 12.375, 2.959], [0.806, 12.196, 8.415], [11.444, 12.419, 5.508], [3.611, 6.255, 13.573], [8.09, 7.144, 11.098], [11.667, 9.604, 10.078], [12.541, 3.289, 10.921], [4.731, 5.701, 3.661], [4.337, 13.319, 12.18], [10.734, 1.036, 0.229], [0.544, 0.873, 11.738], [8.115, 1.294, 6.049], [0.72, 1.73, 1.577], [13.003, 8.98, 6.634], [6.048, 7.45, 7.515], [4.565, 3.604, 5.508], [11.128, 8.094, 3.234]]}}, "run_times": ["a learned potential's quench at 0.5 K/ps in LAMMPS, 4 melts to a run, 4 runs (400 atoms): 4,627 to 6,967 s each on 4 vCPUs (AMD EPYC).", "a learned potential's quench of 6 small cells in LAMMPS (82 atoms): 184 s on 4 vCPUs (AMD EPYC).", "r²SCAN-D3 relaxation, 6 runs (77 to 82 atoms): 227 to 1,144 s each on 16 vCPUs (Intel Xeon).", "r²SCAN-D3 single point, 6 runs (77 to 82 atoms): 11 to 27 s each on 16 vCPUs (AMD EPYC, Intel Xeon).", "HSE06 single point, 6 runs (77 to 82 atoms): 33 to 98 s each on 16 vCPUs (Intel Xeon)."]}